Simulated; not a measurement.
{"formula": "Sc4ZnGa", "space_group": "P2_1/m", "property": "plasma frequency and Fermi velocity", "method": {"name": "r²SCAN", "program": "The DFT code and BoltzTraP2 26.3.1", "known_error": "In our tests on 28 metals, its plasma frequencies missed the measured ones by 13% in the median and were mostly too high, most of all in the magnets Fe and FeSn, at 1.7 and 2.6 times the measured."}, "notes": ["BoltzTraP2 interpolated the bands from 1660 irreducible k-points. The sums over the Fermi surface are at 300 K, without spin–orbit coupling. The plasma frequency is Drude's, unscreened. All electrons are taken to have one mean free path λ, which isn't calculated. Correlations that make electrons heavier are left out."], "values": {"plasma_frequency_eV": 2.04, "rms_fermi_velocity_1e5_m_per_s": 2.06, "resistivity_times_mean_free_path_1e-16_ohm_m2": 26.1, "lowest_plasma_frequency_eV": 1.78, "highest_plasma_frequency_eV": 2.25, "resistivity_times_mean_free_path_along_best_axis_1e-16_ohm_m2": 22.1, "resistivity_times_mean_free_path_along_worst_axis_1e-16_ohm_m2": 32.5}, "structure": {"cell": {"a": 6.173, "b": 4.7, "c": 8.464, "beta": 90.22}, "sites": [["Sc", "2e", 0.0171, 0.25, 0.2929], ["Sc", "2e", 0.1846, 0.25, 0.9321], ["Sc", "2e", 0.5221, 0.25, 0.2102], ["Sc", "2e", 0.696, 0.25, 0.5796], ["Zn", "2e", 0.7262, 0.25, 0.902], ["Ga", "2e", 0.2293, 0.25, 0.6016]], "relaxed_in": "r²SCAN", "starting_structure": "a guess, made by putting other elements into another crystal's structure, and relaxing or resizing it with learned potentials"}, "ground_state": {"method": "r²SCAN", "program": "dft", "energy_above_hull_meV_per_atom": 6, "magnetic_order": "none"}, "notes_on_the_results": {"notes": ["The plasma frequency is 2.25 eV at 20° from the normal to the bc plane, 2.06 at 16° from [10−1] and 1.78 along b, with a root mean square of 2.04. On their own k-mesh, these sums have 0.77 states per eV and atom at the Fermi level.", "The resistivity times λ is 22.1 × 10⁻¹⁶ Ω m² at 23° from the normal to the bc plane, 25.8 at 13° from [10−1] and 32.5 along b, with a harmonic mean of 26.1."]}, "run_times": {"this_property": ["r²SCAN single point with band energies, 7 runs (12 atoms, 196 k-points): from 15 s (bands at 84 k-points) to 74 s (bands at 1,660 k-points) on 16 vCPUs (AMD EPYC), summing to 3.7 min.", "BoltzTraP2, band interpolation and Boltzmann transport, 4 runs (12 atoms, 8 bands): from 3 s (84 irreducible k-points) to 15 s (1,660 irreducible k-points) on 4 vCPUs (AMD EPYC), summing to 25 s.", "Together these used 61 vCPU-minutes."]}}